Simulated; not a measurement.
{"material": "amorphous Al₅₀Si₅₀ oxynitride with 27% N", "family": "silicate, aluminate and oxynitride glasses", "design": {"Al": 50, "Mg": 0, "Sr": 0, "La": 0, "Y": 0, "Sc": 0, "Ta": 0, "Ti": 0, "nitrogen": 27}, "nominal_atomic_percent": {"Al": 19.67, "Si": 19.67, "O": 44.28, "N": 16.38}, "method": "One small cell of this glass, which a learned potential quenched from the melt. r²SCAN in the DFT code relaxed the atoms without spin, in a cell whose volume the potential had set, and HSE06 was run on the result. A gap lies between a cell's highest filled and lowest empty levels at Γ, so tail and defect states count. The formation energy is from the elements' crystals and O₂ and N₂ molecules, with no correction. The quench is many orders of magnitude faster than any real melt's, and the glass has no hydrogen or pores, so a deposited film may be denser or lighter. This composition may crystallise, unmix or lose nitrogen when it is really melted.", "check_against_measurements": "None of these values has been checked against measurements.", "atoms_in_the_cell": {"Al": 17, "N": 13, "O": 36, "Si": 15}, "shows_crystalline_order": false, "formation_energy_ev_per_atom": -2.45, "r2scan_gap_ev": 3.775, "hse06_gap_ev": 4.723, "relaxation": {"converged": true, "steps": 6, "energy_change_ev": -0.109, "largest_force_left_ev_per_angstrom": 0.044}, "structure_from_the_learned_potential": {"cubic_cell_side_angstrom": 9.912, "positions_angstrom": {"Al": [[7.967, 4.38, 2.517], [6.381, 1.967, 2.834], [1.175, 1.652, 8.373], [2.488, 0.675, 2.182], [7.926, 2.322, 8.064], [4.902, 9.059, 1.989], [5.852, 8.233, 5.985], [3.103, 9.808, 6.668], [8.351, 9.555, 7.083], [3.548, 7.01, 7.634], [6.289, 6.411, 3.498], [7.384, 0.051, 0.091], [4.375, 0.759, 4.547], [0.961, 8.522, 7.933], [2.962, 3.472, 0.907], [6.348, 7.023, 0.92], [0.072, 3.611, 0.014]], "N": [[6.724, 7.858, 4.497], [8.209, 0.245, 5.317], [7.994, 4.959, 4.42], [9.444, 3.567, 1.737], [4.961, 7.206, 2.121], [0.805, 4.965, 3.535], [2.701, 0.583, 8.302], [2.888, 3.822, 5.303], [0.392, 2.43, 4.435], [4.806, 5.278, 3.788], [2.732, 1.01, 5.327], [7.736, 5.514, 7.067], [8.135, 2.838, 6.319]], "O": [[7.431, 0.62, 8.307], [0.104, 7.07, 4.469], [6.151, 0.231, 3.35], [2.164, 2.535, 2.353], [0.338, 7.362, 1.854], [0.131, 0.112, 7.507], [1.436, 2.894, 6.99], [0.408, 5.141, 6.291], [5.715, 4.044, 5.902], [7.838, 2.347, 3.652], [2.4, 8.136, 6.809], [6.415, 6.365, 9.263], [6.465, 3.595, 1.891], [9.452, 2.262, 8.918], [3.123, 5.081, 1.522], [4.942, 2.426, 3.994], [9.639, 7.349, 7.614], [2.728, 5.464, 7.614], [6.292, 8.806, 0.796], [7.112, 8.187, 7.295], [4.784, 9.593, 5.968], [7.37, 6.058, 2.055], [8.518, 9.131, 2.792], [9.769, 5.027, 8.941], [5.181, 6.772, 6.861], [6.614, 1.415, 0.996], [6.844, 3.303, 9.025], [4.114, 8.108, 8.873], [8.939, 9.208, 0.294], [1.646, 8.386, 9.53], [2.588, 6.969, 3.257], [1.739, 3.009, 9.665], [0.942, 0.036, 2.02], [3.74, 9.845, 3.165], [3.597, 9.872, 0.877], [4.477, 2.869, 0.38]], "Si": [[3.812, 6.058, 2.62], [9.337, 5.787, 7.633], [0.693, 3.329, 2.939], [1.851, 2.357, 5.362], [9.595, 5.504, 4.714], [7.501, 9.269, 4.018], [6.06, 2.901, 0.429], [1.03, 6.645, 3.124], [8.675, 1.897, 4.98], [7.332, 4.277, 5.903], [6.637, 6.629, 7.73], [2.011, 4.459, 6.628], [4.549, 3.929, 4.744], [3.039, 9.234, 9.385], [9.692, 8.909, 1.684]]}}, "structure_relaxed_by_dft": {"cubic_cell_side_angstrom": 9.912, "positions_angstrom": {"Al": [[7.977, 4.406, 2.518], [6.401, 1.969, 2.859], [1.191, 1.67, 8.376], [2.455, 0.663, 2.215], [7.926, 2.323, 8.082], [4.845, 9.052, 1.933], [5.845, 8.228, 6.001], [3.104, 9.815, 6.653], [8.356, 9.543, 7.096], [3.539, 7.01, 7.649], [6.245, 6.457, 3.475], [7.376, 0.057, 0.101], [4.426, 0.736, 4.527], [0.971, 8.513, 7.913], [2.973, 3.479, 0.901], [6.343, 7.037, 0.913], [0.07, 3.608, 0.011]], "N": [[6.723, 7.849, 4.515], [8.216, 0.237, 5.331], [8.04, 4.94, 4.426], [9.436, 3.56, 1.727], [4.946, 7.211, 2.099], [0.832, 4.968, 3.505], [2.661, 0.557, 8.285], [2.91, 3.822, 5.305], [0.406, 2.431, 4.438], [4.795, 5.296, 3.771], [2.759, 1.005, 5.289], [7.739, 5.514, 7.068], [8.147, 2.829, 6.337]], "O": [[7.425, 0.626, 8.312], [0.1, 7.064, 4.464], [6.139, 0.261, 3.43], [2.158, 2.538, 2.336], [0.313, 7.374, 1.872], [0.124, 0.091, 7.497], [1.443, 2.889, 6.963], [0.421, 5.151, 6.284], [5.738, 4.049, 5.872], [7.851, 2.351, 3.673], [2.417, 8.127, 6.801], [6.43, 6.346, 9.269], [6.462, 3.605, 1.917], [9.467, 2.256, 8.913], [3.118, 5.086, 1.514], [4.939, 2.442, 3.985], [9.627, 7.351, 7.606], [2.736, 5.444, 7.63], [6.265, 8.818, 0.78], [7.106, 8.184, 7.312], [4.792, 9.59, 5.977], [7.354, 6.08, 2.069], [8.467, 9.132, 2.781], [9.774, 5.021, 8.928], [5.185, 6.76, 6.873], [6.619, 1.414, 1.036], [6.868, 3.301, 9.072], [4.119, 8.132, 8.86], [8.924, 9.205, 0.294], [1.651, 8.335, 9.506], [2.588, 7.002, 3.244], [1.746, 3.028, 9.654], [0.899, 0.057, 2.035], [3.748, 9.837, 3.148], [3.529, 9.86, 0.871], [4.488, 2.845, 0.41]], "Si": [[3.794, 6.074, 2.606], [9.342, 5.785, 7.627], [0.687, 3.318, 2.927], [1.885, 2.357, 5.346], [9.636, 5.488, 4.698], [7.497, 9.263, 4.043], [6.071, 2.895, 0.467], [1.028, 6.661, 3.128], [8.686, 1.889, 4.989], [7.362, 4.273, 5.893], [6.64, 6.626, 7.74], [2.03, 4.447, 6.63], [4.561, 3.947, 4.724], [3.008, 9.222, 9.37], [9.664, 8.906, 1.693]]}}, "run_times": ["a learned potential's quench at 7 K/ps in LAMMPS, 4 melts to a run, 4 runs (399 atoms): 4,058 to 4,537 s each on 4 vCPUs (AMD EPYC).", "a learned potential's quench of 6 small cells in LAMMPS (79 atoms): 208 s on 4 vCPUs (AMD EPYC).", "r²SCAN relaxation, 6 runs (79 to 81 atoms): 18 to 45 s each on 16 vCPUs (Intel Xeon).", "r²SCAN single point, 6 runs (79 to 81 atoms): 7 to 14 s each on 16 vCPUs (Intel Xeon).", "HSE06 single point, 6 runs (79 to 81 atoms): 21 to 33 s each on 16 vCPUs (Intel Xeon)."]}